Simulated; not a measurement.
{"material": "amorphous Al₅₅Si₄₅ oxynitride with 24% N", "family": "silicate, aluminate and oxynitride glasses", "design": {"Al": 55, "Mg": 0, "Sr": 0, "La": 0, "Y": 0, "Sc": 0, "Ta": 0, "Ti": 0, "nitrogen": 24}, "nominal_atomic_percent": {"Al": 21.65, "Si": 17.71, "O": 46.08, "N": 14.55}, "method": "One small cell of this glass, which a learned potential quenched from the melt. r²SCAN in the DFT code relaxed the atoms without spin, in a cell whose volume the potential had set, and HSE06 was run on the result. A gap lies between a cell's highest filled and lowest empty levels at Γ, so tail and defect states count. The formation energy is from the elements' crystals and O₂ and N₂ molecules, with no correction. The quench is many orders of magnitude faster than any real melt's, and the glass has no hydrogen or pores, so a deposited film may be denser or lighter. This composition may crystallise, unmix or lose nitrogen when it is really melted.", "check_against_measurements": "None of these values has been checked against measurements.", "atoms_in_the_cell": {"Al": 16, "N": 12, "O": 36, "Si": 15}, "shows_crystalline_order": false, "formation_energy_ev_per_atom": -2.476, "r2scan_gap_ev": 3.564, "hse06_gap_ev": 4.463, "relaxation": {"converged": true, "steps": 6, "energy_change_ev": -0.091, "largest_force_left_ev_per_angstrom": 0.042}, "structure_from_the_learned_potential": {"cubic_cell_side_angstrom": 9.877, "positions_angstrom": {"Al": [[6.554, 2.615, 9.859], [4.985, 9.369, 6.606], [1.651, 9.699, 1.765], [2.06, 3.586, 3.3], [3.678, 2.103, 1.516], [6.509, 6.673, 6.165], [8.443, 4.219, 8.842], [4.957, 7.077, 1.213], [9.252, 1.219, 9.534], [6.671, 9.323, 9.496], [1.851, 9.266, 7.864], [8.429, 8.276, 4.223], [3.94, 9.583, 9.597], [1.072, 6.279, 1.577], [2.853, 6.509, 9.005], [8.162, 4.676, 2.028]], "N": [[7.992, 8.028, 9.61], [5.706, 2.867, 5.318], [0.193, 8.377, 7.647], [3.148, 1.858, 5.863], [2.662, 7.15, 4.647], [8.06, 8.811, 2.463], [4.633, 6.424, 2.93], [1.762, 9.814, 3.791], [7.476, 1.003, 0.449], [1.016, 2.489, 4.336], [3.343, 4.421, 4.604], [1.64, 7.888, 2.055]], "O": [[1.546, 5.39, 9.868], [0.071, 7.477, 4.251], [9.122, 6.227, 1.58], [2.849, 6.319, 7.287], [2.236, 3.316, 8.323], [3.656, 2.388, 3.249], [8.739, 0.838, 7.897], [6.885, 4.683, 3.206], [0.657, 0.406, 0.43], [4.267, 6.145, 9.869], [2.0, 5.297, 2.722], [7.035, 6.996, 4.439], [3.229, 0.454, 1.192], [2.16, 3.103, 1.223], [3.157, 8.944, 6.599], [7.562, 4.022, 0.515], [2.954, 0.847, 8.403], [1.003, 0.546, 6.435], [7.123, 3.191, 8.093], [6.551, 1.169, 3.129], [9.079, 1.404, 2.564], [5.381, 9.674, 8.298], [5.001, 7.574, 6.158], [4.668, 2.963, 7.728], [7.606, 7.57, 7.077], [5.288, 8.724, 0.664], [9.82, 3.13, 9.429], [2.722, 8.306, 9.149], [6.722, 6.703, 1.704], [4.971, 2.489, 0.518], [6.154, 5.103, 6.683], [8.169, 2.258, 4.855], [9.427, 3.897, 2.871], [6.029, 0.294, 5.524], [8.576, 9.52, 5.42], [9.0, 5.765, 8.384]], "Si": [[8.122, 7.571, 1.32], [1.501, 8.112, 3.771], [9.382, 9.715, 6.788], [3.326, 7.341, 6.161], [8.772, 7.381, 8.201], [3.217, 2.243, 7.553], [9.339, 2.512, 3.736], [6.66, 1.569, 4.733], [4.061, 2.936, 4.804], [7.738, 0.587, 2.145], [3.264, 5.839, 3.749], [6.235, 6.129, 3.249], [5.946, 3.543, 6.901], [1.509, 3.701, 9.702], [1.751, 1.124, 5.025]]}}, "structure_relaxed_by_dft": {"cubic_cell_side_angstrom": 9.877, "positions_angstrom": {"Al": [[6.541, 2.613, 0.017], [4.968, 9.385, 6.605], [1.633, 9.69, 1.752], [2.023, 3.617, 3.398], [3.64, 2.109, 1.512], [6.511, 6.691, 6.163], [8.426, 4.229, 8.85], [4.957, 7.078, 1.243], [9.232, 1.183, 9.521], [6.666, 9.322, 9.495], [1.85, 9.27, 7.861], [8.456, 8.262, 4.216], [3.934, 9.587, 9.602], [1.101, 6.265, 1.578], [2.898, 6.511, 9.001], [8.195, 4.681, 2.038]], "N": [[8.008, 8.042, 9.604], [5.699, 2.869, 5.303], [0.196, 8.37, 7.63], [3.147, 1.843, 5.843], [2.675, 7.16, 4.641], [8.101, 8.82, 2.456], [4.658, 6.375, 2.954], [1.712, 9.802, 3.791], [7.47, 1.001, 0.452], [0.993, 2.479, 4.371], [3.329, 4.432, 4.679], [1.662, 7.879, 2.038]], "O": [[1.549, 5.39, 9.861], [0.086, 7.451, 4.227], [9.142, 6.227, 1.571], [2.894, 6.312, 7.289], [2.208, 3.331, 8.27], [3.621, 2.434, 3.245], [8.703, 0.807, 7.884], [6.935, 4.682, 3.23], [0.637, 0.376, 0.406], [4.268, 6.121, 0.037], [2.038, 5.284, 2.727], [7.054, 6.996, 4.443], [3.219, 0.45, 1.201], [2.13, 3.075, 1.159], [3.15, 8.936, 6.593], [7.559, 4.019, 0.534], [2.96, 0.865, 8.4], [0.991, 0.562, 6.456], [7.093, 3.194, 8.107], [6.55, 1.148, 3.138], [9.061, 1.435, 2.557], [5.374, 9.687, 8.302], [5.001, 7.585, 6.16], [4.634, 3.013, 7.703], [7.604, 7.597, 7.076], [5.282, 8.726, 0.666], [9.797, 3.134, 9.404], [2.736, 8.308, 9.132], [6.74, 6.701, 1.714], [4.959, 2.485, 0.535], [6.17, 5.11, 6.677], [8.161, 2.264, 4.853], [9.47, 3.907, 2.879], [6.051, 0.303, 5.546], [8.608, 9.523, 5.389], [8.976, 5.767, 8.379]], "Si": [[8.138, 7.577, 1.315], [1.508, 8.099, 3.756], [9.381, 9.705, 6.777], [3.326, 7.343, 6.162], [8.769, 7.385, 8.189], [3.201, 2.25, 7.529], [9.339, 2.518, 3.74], [6.664, 1.568, 4.732], [4.057, 2.94, 4.804], [7.742, 0.588, 2.148], [3.28, 5.831, 3.78], [6.266, 6.117, 3.252], [5.936, 3.553, 6.889], [1.494, 3.697, 9.666], [1.738, 1.101, 5.025]]}}, "run_times": ["a learned potential's quench at 7 K/ps in LAMMPS, 4 melts to a run, 4 runs (399 to 401 atoms): 4,212 to 4,991 s each on 4 vCPUs (AMD EPYC).", "a learned potential's quench of 6 small cells in LAMMPS (81 atoms): 264 s on 4 vCPUs (AMD EPYC).", "r²SCAN relaxation, 6 runs (79 to 81 atoms): 15 to 30 s each on 16 vCPUs (AMD EPYC).", "r²SCAN single point, 6 runs (79 to 81 atoms): 6 to 15 s each on 16 vCPUs (AMD EPYC, Intel Xeon).", "HSE06 single point, 6 runs (79 to 81 atoms): 11 to 38 s each on 16 vCPUs (AMD EPYC, Intel Xeon)."]}